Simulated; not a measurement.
{"series": "Local modes of an atom on a site of O in polar orthorhombic HfO₂", "what_changes": "the atom, with its charge", "about": "These values are gathered from the members' own records, and the series may have further members that aren't given here. A pair of members is compared in the methods that have both. The methods disagree on it if two put it in opposite orders, each by more than any stated margin, and it's otherwise too close to tell if one is within that margin. Signs are counted likewise. A percentage is null where the mean size is within the margin. Agreement between methods doesn't show that they're right.", "quantities": [{"quantity": "the harmonic wavenumber of the highest local vibrational mode of the defect's light atoms and their neighbours, in cm⁻¹", "methods_and_checks": ["Plane-wave PAW DFT in VASP, by finite displacements, in cells of 64 to 224 sites. Each method relaxes the defect itself, on one fixed lattice. A mode counts as local only outside the host's phonon bands, so a defect with none may still vibrate faster than one whose mode lies in a gap between them. Another method's value is for the mode that is highest in r²SCAN, though it may not be that method's own highest. It's r²SCAN's value times their ratio, which may be from a smaller cell or fewer k-points. A small v is a vacancy. For modes of heavier atoms, r²SCAN passed a check against 45 measured lines in semiconductors, with none in an oxide. It found no mode for one. Its harmonic values of the rest were 2.0% off on average and 9% at worst, and its changes between defects in one host were 8% off, with the right sign in 269 of the 270 that were over 3%. HSE06 was about 2% off, and PBEsol and RPBE 3 to 4% too low."], "members": [{"member": "C_O(+1)", "note": "In r²SCAN it lies 16% above the host's phonon bands. The light atom with the largest share is C (63%), which is nearest to O at 1.46 Å and Hf at 2.21 Å.", "r²SCAN": 909.0, "HSE06": 988.0, "PBEsol": 941.0, "RPBE": 895.0}, {"member": "C_O(+2)", "note": "In r²SCAN it lies 10% above the host's phonon bands. The light atom with the largest share is C (59%), which is nearest to O at 1.48 Å and O at 1.51 Å.", "r²SCAN": 865.0, "HSE06": 913.0, "PBEsol": 864.0, "RPBE": 852.0}, {"member": "C_O(+3)", "note": "In r²SCAN it lies 34% above the host's phonon bands. The light atom with the largest share is C (61%), which is nearest to O at 1.40 Å and O at 1.40 Å.", "r²SCAN": 1050.0, "HSE06": 1101.0, "PBEsol": 1041.0, "RPBE": 1024.0}, {"member": "C_O(-2)", "note": "In r²SCAN it lies 11% above the host's phonon bands. The light atom with the largest share is C (82%), which is nearest to Hf at 2.07 Å and Hf at 2.10 Å.", "r²SCAN": 869.0, "HSE06": 870.0, "PBEsol": 847.0, "RPBE": 868.0}, {"member": "N_O(+1)", "note": "In r²SCAN it lies 2% above the host's phonon bands, but so near them that the longest longitudinal optical waves, which the cell lacks, may reach it. The light atom with the largest share is N (39%), which is nearest to O at 1.55 Å and Hf at 2.14 Å.", "r²SCAN": 799.0, "HSE06": 854.0, "PBEsol": 804.0, "RPBE": 783.0}, {"member": "N_O(+2)", "note": "In r²SCAN it lies 21% above the host's phonon bands. The light atom with the largest share is N (54%), which is nearest to O at 1.41 Å and Hf at 2.10 Å.", "r²SCAN": 951.0, "HSE06": 1040.0, "PBEsol": 970.0, "RPBE": 928.0}, {"member": "N_O(+3)", "note": "In r²SCAN it lies 18% above the host's phonon bands. The light atom with the largest share is N (62%), which is nearest to O at 1.45 Å and O at 1.46 Å.", "r²SCAN": 930.0, "HSE06": 995.0, "PBEsol": 929.0, "RPBE": 908.0}], "agreement": {"margin": 10.0, "all methods": {"on_each_member's_sign": {"agree": 7, "disagree": 0}, "on_each_pair's_order": {"agree": 19, "disagree": 2}}, "HSE06 against r²SCAN": {"on_each_member's_sign": {"agree": 7, "disagree": 0}, "on_each_pair's_order": {"agree": 19, "disagree": 0, "too_close_to_tell": 2}, "mean_difference": 55.4, "mean_absolute_difference_as_percent_of_the_mean_size": 6.1, "mean_absolute_difference_in_changes_between_members_as_percent_of_their_mean_size": 34.5}, "PBEsol against r²SCAN": {"on_each_member's_sign": {"agree": 7, "disagree": 0}, "on_each_pair's_order": {"agree": 19, "disagree": 1, "too_close_to_tell": 1}, "mean_difference": 3.29, "mean_absolute_difference_as_percent_of_the_mean_size": 1.4, "mean_absolute_difference_in_changes_between_members_as_percent_of_their_mean_size": 22.7}, "RPBE against r²SCAN": {"on_each_member's_sign": {"agree": 7, "disagree": 0}, "on_each_pair's_order": {"agree": 20, "disagree": 0, "too_close_to_tell": 1}, "mean_difference": -16.4, "mean_absolute_difference_as_percent_of_the_mean_size": 1.8, "mean_absolute_difference_in_changes_between_members_as_percent_of_their_mean_size": 10.4}}}]}